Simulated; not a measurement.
{"material": "R32 Ni₃S₂(01-12) on Cc Cu₂SiSe₃(010)", "family": "metals on semiconductors and insulators", "design": {"substrate": "Cu2SiSe3", "film": "Ni3S2", "fit": 1}, "method": "One abrupt interface between two stoichiometric slabs in vacuum, at 0 K, with the film strained to the substrate. Indices are on the axes of each space group's standard setting. Each crystal was relaxed beforehand in r²SCAN+rVV10 in VASP. The learned potential PET-MAD ranked its faces and endings, and with D3 chose the arrangement, and but for magnetic metals and some other magnets set the film's thinning and inner displacements and each slab's far face, which DFT holds as they are. r²SCAN+rVV10 in our DFT code (PAW, 480 eV, dipole correction) relaxed up to 6 Å on each side of the interface, and the same atoms of each slab alone, for up to three pairs of endings. The values are those of the pair with the highest work of separation less the cost of its two cuts, which is the potential's less what the bare slabs gain in DFT. Band edges are those of the unstrained bulk crystals in HSE06, plus any spin–orbit shift from r²SCAN in VASP, lined up by the atoms' potentials in each slab's middle, and followed to the interface along any field there.", "check_against_measurements": {"summary": "The barriers were compared with published measurements on 249 pairs, whatever face was measured and with a pair's two barriers related by its measured gap, and were 0.45 eV off for electrons and 0.53 for holes (root mean square), with the largest misses on wide gaps. Their differences between two substrates under one metal beat predicting none, though for electrons only narrowly without the gaps of over 5 eV, but those between two metals on one substrate didn't: they were 0.44 eV off against 0.38, though 70% of those measured at 0.2 eV or more had the right sign. The works were compared with those of 62 pairs, mostly from liquid drops on ceramics or glass and then raised by 28% (the median by which the solid metals' calculated surface energies exceed their liquids' measured surface tensions), and were 0.76 J/m² too high on average, most of all on nitrides, SiC and diamond, and their differences were worse than predicting none (1.04 against 0.54 J/m²). The dipole is unchecked. Where two metals' barriers were calculated to differ by 0.65 eV or more, the measured difference was typically a third of that, so a ranking of metals is the calculation's, and may not hold in real contacts. The 25 electron barriers that were calculated at 0.6 eV or less, with 1.5 eV or more for holes, were 0.5 eV too low on average. About a fifth of the library was added after this comparison: most of its magnets, ordered alloys and semimetals, every crystal of over 24 atoms, and those with Pr, Nd or a noble gas. Eleven electron barriers with those metals, seven of them Cr's, were then 0.77 eV off, or 0.43 without Cr on BN, which was 2.2 eV too low. Three more were stopped unfinished.", "properties": {"electron barrier": {"bar": "missed, with an error in a change of substrate of 0.63 eV, against a bar of 0.40 and 1.31 for predicting no change", "least_change_taken_as_resolved": "0.65 eV"}, "hole barrier": {"bar": "missed, with an error in a change of substrate of 0.80 eV, against a bar of 0.40 and 1.71 for predicting no change", "least_change_taken_as_resolved": "0.8 eV"}}, "failed": {"a barrier's change between two metals on one substrate": "an error of 0.44 eV, against a bar of 0.40 and 0.38 for predicting no change", "work of separation": "an error in a change of 1.04 J/m², against a bar of 0.45 and 0.54 for predicting no change"}}, "known_limit": "Against measurements of liquid metals on crystals with a gap, this method's works of separation did worse than predicting no change. They are those of ideal, clean faces, and can be many times the measured ones, above all on diamond, SiC and nitrides. Our DFT code often warns that a k-mesh, which is shifted off Γ, lacks the crystal's symmetry. For 107 bulk crystals with that warning, the HSE06 gaps were within 0.1 eV of VASP's. Its effect on the slabs is untested.", "warnings": ["Nothing tests how far the two crystals would react in time, or whether this interface could be grown. Other faces, endings or oxygen contents can give very different values."], "substrate": {"formula": "Cu2SiSe3", "space_group": "Cc", "lattice_lengths_A": [6.653, 11.686, 6.659], "face": "(010)", "cells_in_the_ending": 1, "outer_planes_before_relaxing": "CuSiSe₂, Cu₂Se₂ at 2.0 Å", "on_the_relaxed_bare_face": "each element's outermost atom lies at a depth of 0.0 Å for Se, 0.9 Å for Si and 1.0 Å for Cu", "hse06_gap_eV": 1.41, "r2scan_rvv10_gap_without_spin_orbit_coupling_eV": 0.71, "spin_orbit_coupling_included": true, "bare_ionisation_energy_eV": 5.52, "bare_electron_affinity_eV": 4.1}, "film": {"formula": "Ni3S2", "space_group": "R32", "lattice_lengths_A": [5.659, 5.659, 7.032], "face": "(01-12)", "cells_in_the_ending": 1, "outer_planes_before_relaxing": "Ni, Ni at 0.7 Å, S₂ at 1.4 Å, Ni at 2.1 Å", "on_the_relaxed_bare_face": "each element's outermost atom lies at a depth of 0.0 Å for Ni and 1.1 Å for S", "note": "The lattice lengths are the unstrained crystal's, and the bare levels the strained film's.", "bare_work_function_eV": 4.23}, "fit": "2 cells of Ni₃S₂(01-12) on 1 of Cu₂SiSe₃(010), with [20-2-1] along [100], in 42.0 Å² and 98 atoms; the film is strained by −3.2% and −4.6% in the plane and +4.4% along its normal", "values": {"electron_barrier_eV": 0.69, "hole_barrier_eV": 0.72, "work_of_separation_J_per_m2": 1.93, "shortest_distance_across_A": 2.22, "interface_dipole_eV": -0.56}, "standard_errors": {}, "definitions": {"electron_barrier_eV": "The substrate's conduction edge less the Fermi level.", "hole_barrier_eV": "The Fermi level less the substrate's valence edge.", "work_of_separation_J_per_m2": "The energy to part the interface into two relaxed slabs, with the film still strained.", "shortest_distance_across_A": "The shortest distance between an atom of the substrate and one of the film.", "interface_dipole_eV": "How far joining raises the film's levels against the substrate's, from where a common vacuum level puts them."}, "search": ["the learned potential PET-MAD, with D3's dispersion, relaxed 96 placings of 3 pairs of endings, and has a work of separation of 1.92 J/m² for this one", "Cu₂SiSe₃ ends, before relaxing and in one cell of its face, in CuSiSe₂, Cu₂Se₂ at 2.0 Å", "Ni₃S₂ ends, before relaxing and in one cell of its face, in Ni, Ni at 0.7 Å, S₂ at 1.4 Å, Ni at 2.1 Å", "Ni₃S₂ is chiral, and the search may have laid it in either hand"], "other_endings": ["in the same DFT with Ni₃S₂ ending in S, Ni at 0.7 Å, Ni at 1.4 Å, Ni at 2.1 Å (the cut goes through a plane of S₂, and leaves it partly filled, with S), which ranks 0.63 J/m² behind: electron barrier 0.77 eV, hole barrier 0.64 eV, dipole +0.18 eV and work of separation 1.16 J/m², with a bare work function of 5.05 eV for Ni₃S₂ and S–Si nearest across (its joined cell's furthest atom, of S, moved 0.45 Å)", "in the same DFT with Ni₃S₂ ending in Ni, S₂ at 0.7 Å, Ni at 1.4 Å, Ni at 2.1 Å, which ranks 0.90 J/m² behind: electron barrier 0.66 eV, hole barrier 0.75 eV, dipole +0.57 eV and work of separation 0.82 J/m², with a bare work function of 5.33 eV for Ni₃S₂ and Ni–Si nearest across (its joined cell's furthest atom, of Ni, moved 0.92 Å; less sure, for a rearranged bare slab)"], "bonding": "shortest distance across 2.22 Å (Ni–Si, the film's atom first); contacts within 1.17 times their covalent radii and 0.7 Å of both atoms' shortest: Ni–Si 7.1 per nm² at 2.22–2.44 Å, Ni–Se 9.5 per nm² at 2.30–2.39 Å, Ni–Cu 2.4 per nm² at 2.57 Å", "structure": {"cell_A": [[6.653, 0.0, 0.0], [2.108, 6.317, 0.0], [0.0, 0.0, 50.4]], "symbols": "Se Se Si Cu Se Cu Cu Se Cu Si Se Se Se Se Si Cu Se Cu Cu Se Cu Si Se Se Se Se Si Cu Se Cu Cu Se Cu Si Se Se Se Se Si Cu Se Cu Cu Se Cu Si Se Se Ni S S Ni Ni Ni S S Ni Ni Ni S S Ni Ni Ni S S Ni Ni Ni S S Ni Ni Ni S S Ni Ni Ni S S Ni Ni Ni S S Ni Ni Ni S S Ni Ni Ni S S Ni Ni", "substrate_atoms": 48, "positions_from_the_learned_potential_A": [[4.48, 5.41, 6.63], [6.72, 2.44, 6.79], [4.84, 3.4, 7.49], [0.56, 0.26, 7.64], [3.4, 2.3, 8.79], [5.36, 6.15, 8.73], [1.1, 3.07, 8.88], [7.73, 5.5, 9.01], [4.36, 3.16, 10.79], [2.21, 6.16, 10.82], [4.39, 5.55, 10.85], [6.66, 2.24, 10.9], [7.71, 5.4, 12.75], [3.35, 2.39, 12.82], [1.18, 3.01, 12.82], [5.43, 6.31, 12.84], [6.69, 2.36, 14.66], [2.16, 6.3, 14.69], [4.44, 3.14, 14.81], [4.42, 5.52, 14.84], [1.05, 3.16, 16.65], [5.56, 6.16, 16.68], [7.73, 5.54, 16.68], [3.33, 2.25, 16.75], [4.38, 5.4, 18.59], [6.68, 2.39, 18.66], [4.51, 3.01, 18.66], [2.11, 6.31, 18.68], [3.37, 2.36, 20.5], [5.49, 6.3, 20.53], [1.11, 3.14, 20.65], [7.75, 5.52, 20.68], [4.38, 3.16, 22.5], [2.23, 6.16, 22.52], [4.4, 5.54, 22.52], [6.65, 2.25, 22.59], [7.69, 5.4, 24.42], [3.34, 2.36, 24.46], [1.18, 3.0, 24.51], [5.44, 6.3, 24.53], [6.74, 2.39, 26.39], [2.18, 6.3, 26.32], [4.37, 3.19, 26.41], [4.42, 5.53, 26.52], [1.9, 3.16, 27.81], [4.86, 6.06, 28.71], [8.09, 5.38, 28.4], [3.9, 2.01, 28.43], [6.15, 5.93, 43.77], [3.5, 1.59, 43.42], [6.92, 1.47, 43.1], [5.16, 2.61, 42.5], [6.4, 4.62, 41.71], [6.36, 1.08, 40.98], [3.52, 6.21, 40.26], [6.85, 6.19, 40.18], [3.06, 1.05, 39.47], [8.58, 6.26, 38.74], [6.29, 5.82, 37.99], [3.61, 1.47, 37.28], [4.67, 4.62, 37.2], [5.26, 2.62, 36.5], [6.4, 4.66, 35.75], [6.39, 1.07, 34.98], [3.52, 6.19, 34.28], [6.87, 6.2, 34.24], [3.06, 1.05, 33.57], [8.62, 6.28, 32.67], [6.26, 5.78, 32.1], [3.58, 1.45, 31.47], [4.65, 4.59, 31.14], [5.13, 2.57, 30.45], [6.36, 4.84, 29.79], [1.77, 2.78, 43.77], [7.88, 4.75, 43.42], [4.65, 4.63, 43.1], [2.89, 5.77, 42.5], [2.02, 1.46, 41.71], [4.08, 4.23, 40.98], [5.79, 3.05, 40.26], [2.47, 3.03, 40.18], [7.44, 4.21, 39.47], [4.2, 3.1, 38.74], [1.91, 2.66, 37.99], [7.99, 4.63, 37.28], [6.94, 1.46, 37.2], [2.98, 5.78, 36.5], [2.02, 1.5, 35.75], [4.11, 4.23, 35.01], [5.81, 3.05, 34.29], [2.48, 3.05, 34.26], [7.46, 4.23, 33.54], [4.19, 3.1, 32.78], [1.84, 2.6, 32.07], [7.99, 4.6, 31.38], [6.93, 1.44, 31.01], [2.96, 5.69, 30.19], [2.07, 1.55, 29.82]], "relaxed_positions_A": [[4.48, 5.41, 6.63], [6.72, 2.44, 6.79], [4.84, 3.4, 7.49], [0.56, 0.26, 7.64], [3.4, 2.3, 8.79], [5.36, 6.15, 8.73], [1.1, 3.07, 8.88], [7.73, 5.5, 9.01], [4.36, 3.16, 10.79], [2.21, 6.16, 10.82], [4.39, 5.55, 10.85], [6.66, 2.24, 10.9], [7.71, 5.4, 12.75], [3.35, 2.39, 12.82], [1.18, 3.01, 12.82], [5.43, 6.31, 12.84], [6.69, 2.36, 14.66], [2.16, 6.3, 14.69], [4.44, 3.14, 14.81], [4.42, 5.52, 14.84], [1.05, 3.16, 16.65], [5.56, 6.16, 16.68], [7.73, 5.54, 16.68], [3.33, 2.25, 16.75], [4.38, 5.4, 18.59], [6.68, 2.39, 18.66], [4.51, 3.01, 18.66], [2.11, 6.31, 18.68], [3.37, 2.36, 20.5], [5.49, 6.3, 20.53], [1.11, 3.14, 20.65], [7.75, 5.52, 20.68], [4.38, 3.16, 22.5], [2.23, 6.16, 22.52], [4.4, 5.54, 22.52], [6.65, 2.25, 22.59], [7.7, 5.4, 24.43], [3.36, 2.37, 24.47], [1.18, 2.99, 24.51], [5.44, 6.32, 24.52], [6.74, 2.37, 26.38], [2.17, 6.28, 26.35], [4.41, 3.22, 26.42], [4.44, 5.56, 26.53], [1.88, 3.11, 27.8], [4.88, 6.07, 28.74], [8.15, 5.33, 28.44], [3.92, 2.02, 28.43], [6.14, 5.93, 43.78], [3.49, 1.59, 43.44], [6.91, 1.46, 43.12], [5.15, 2.61, 42.52], [6.39, 4.62, 41.73], [6.34, 1.07, 41.0], [3.51, 6.2, 40.28], [6.84, 6.18, 40.2], [3.05, 1.05, 39.49], [8.57, 6.25, 38.76], [6.27, 5.82, 38.0], [3.59, 1.47, 37.3], [4.66, 4.61, 37.22], [5.24, 2.62, 36.52], [6.39, 4.65, 35.77], [6.38, 1.07, 35.01], [3.51, 6.19, 34.3], [6.85, 6.21, 34.26], [3.05, 1.06, 33.59], [8.6, 6.28, 32.71], [6.25, 5.78, 32.1], [3.58, 1.46, 31.49], [4.63, 4.6, 31.13], [5.11, 2.58, 30.43], [6.37, 4.82, 29.81], [1.76, 2.77, 43.78], [7.87, 4.75, 43.44], [4.63, 4.62, 43.12], [2.88, 5.76, 42.52], [2.01, 1.46, 41.73], [4.07, 4.23, 41.0], [5.78, 3.04, 40.28], [2.46, 3.03, 40.2], [7.43, 4.21, 39.49], [4.19, 3.1, 38.76], [1.89, 2.66, 38.0], [7.97, 4.63, 37.3], [6.93, 1.45, 37.22], [2.97, 5.78, 36.52], [2.01, 1.49, 35.77], [4.11, 4.23, 35.03], [5.8, 3.04, 34.3], [2.46, 3.05, 34.28], [7.44, 4.24, 33.56], [4.19, 3.11, 32.79], [1.85, 2.63, 32.09], [8.0, 4.61, 31.4], [6.92, 1.47, 31.06], [2.97, 5.75, 30.22], [2.09, 1.59, 29.86]], "largest_force_eV_per_A": 0.017}, "run_times": ["structure search with the learned potential PET-MAD and D3 (98 atoms): 313 s on 16 vCPUs (AMD EPYC).", "r²SCAN+rVV10 potentials and edges of a bulk crystal in our DFT code (12 atoms): 14 s on 16 vCPUs (AMD EPYC).", "HSE06 band edges of a bulk crystal in our DFT code (12 atoms): 31 s on 16 vCPUs (AMD EPYC).", "r²SCAN+rVV10 relaxation of a slab in our DFT code, 7 runs (48 to 98 atoms): 77 to 705 s each on 16 vCPUs (AMD EPYC, Intel Xeon).", "r²SCAN+rVV10 single point of a slab in our DFT code, 7 runs (48 to 98 atoms): 69 to 789 s each on 16 vCPUs (Intel Xeon)."]}